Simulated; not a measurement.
{"formula": "Sc8RhPt2", "space_group": "C2/m", "property": "Bader charges", "method": {"name": "r²SCAN, with Bader's analysis of the density", "program": "our DFT code", "known_error": "In our tests on over 100 crystals, our DFT code's and VASP's mean charges of an element differed by 0.01 e in the median, and by about 0.3 e at most, in perchlorates, where our DFT code's match a calculation with all the electrons."}, "notes": ["Sites are numbered by element in the order of the structure's list, and are given only where an element's atoms differ by 0.05 e or more.", "A Bader charge is not an oxidation state: in a salt it's usually smaller, and in an alloy it also counts how the atoms share the space.", "Our own script averages the atoms' charges, and gives any maximum of the density on a bond between two like atoms of a non-metal or metalloid to those atoms.", "Electrons between the atoms, as in an electride, count as an atom's unless the density has a maximum there.", "The values leave out spin–orbit coupling."], "structure": {"cell": {"a": 15.96, "b": 4.694, "c": 6.397, "beta": 109.41}, "sites": [["Sc", "4i", 0.0989, 0, 0.4461], ["Sc", "4i", 0.1654, 0, 0.9586], ["Sc", "4i", 0.3024, 0, 0.7066], ["Sc", "4i", 0.4716, 0, 0.2112], ["Pt", "4i", 0.3181, 0, 0.306], ["Rh", "2a", 0, 0, 0]], "relaxed_in": "r²SCAN", "starting_structure": "a guess, made by putting other elements into a known structure and scaling its cell"}, "values": {"mean_charges_e": {"Sc": 1.35, "Rh": -3.73, "Pt": -3.54}, "charges_of_unlike_sites_e": {"Sc1": 1.26, "Sc2": 1.43, "Sc3": 1.36, "Sc4": 1.35}, "mean_basin_volumes_Å3": {"Sc": 13.2, "Pt": 39.3, "Rh": 41.5}}, "ground_state": {"method": "r²SCAN", "program": "our DFT code", "energy_above_hull_meV_per_atom": 3, "magnetic_order": "none"}, "run_times": {"this_property": ["Our DFT code, r²SCAN single point with Bader charges (11 atoms, 432 k-points): 23 s on 16 vCPUs (AMD EPYC)."]}}